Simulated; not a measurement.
{"series": "On amorphous SiO₂ with 1.4 free OH per nm², a reagent converts the oxide: one Si atom leaves with Cl ligands, and the rest of the reagent stays", "what_changes": "the reagent", "about": "These values are gathered from the members' own records, and the series may have further members that aren't given here. A pair of members is compared in the methods that have both. The methods disagree on it if two put it in opposite orders, each by more than any stated margin, and it's otherwise too close to tell if one is within that margin. Signs are counted likewise. A percentage is null where the mean size is within the margin. Agreement between methods doesn't show that they're right.", "quantities": [{"quantity": "the energy of the conversion, in eV", "methods_and_checks": ["A model of a step in thermal atomic layer etching. Materials and reagents are varied systematically, so this pair needn't be a known or workable etch. Each value is the energy of its equation's right side less the left, so a large positive one is a very unfavourable step. What isn't in square brackets is a gas. Each gas is the one written molecule, though some would condense or form dimers, as those of Al and Ga do strongly. A conversion counts from the free reagent and the bare surface, so it includes the binding of all that stays. The merely adsorbed reagent may lie far lower, so a negative value doesn't show that the oxide is etched. Plane-wave PAW DFT, with no zero-point terms. Learned potentials proposed the structures, r²SCAN+rVV10 converged them, and any other method is a single point on those. RPBE has no dispersion term, so can put a state that dispersion binds, as it does a large adsorbed molecule, far too high. This sort of step hasn't been checked against measurements on surfaces. With two or more ligands on the atom, one search alone can miss a far lower form. "], "members": [{"member": "AlCl₃", "note": "[surface] + 2 AlCl₃ → [converted surface, 2 Cl] + SiCl₄. In the converted surface, 1 of the surface's own O has changed site. That state's energy includes this, on which the methods can differ much. By a learned potential, the surface with 2 Al in place of its Si atom, and 2 Cl adsorbed is metastable by about 1.2 eV. The reacting Si is in a strained three-membered ring, so it's probably more reactive than most of a silica surface. The whole face can rebuild to a lower form. Its own record lists a doubt.", "r²SCAN+rVV10": -2.56, "HSE06-D3(BJ)": -2.61, "rev-vdW-DF2": -2.24, "RPBE": -1.28, "ωB97M-V": -2.42}, {"member": "BCl₃", "note": "[surface] + 2 BCl₃ → [converted surface, 2 Cl] + SiCl₄. In the converted surface, 1 of the surface's own O has changed site. That state's energy includes this, on which the methods can differ much. By a learned potential, the surface with 2 B in place of its Si atom, and 2 Cl adsorbed is metastable by about 1.5 eV. The reacting Si is in a strained three-membered ring, so it's probably more reactive than most of a silica surface. The whole face can rebuild to a lower form. Its own record lists a doubt. ", "r²SCAN+rVV10": -2.91, "HSE06-D3(BJ)": -2.96, "rev-vdW-DF2": -2.66, "RPBE": -2.02, "ωB97M-V": -2.94}, {"member": "GaCl₃", "note": "[surface] + 2 GaCl₃ → [converted surface, 2 Cl] + SiCl₄. In the converted surface, 1 of the surface's own O has changed site. That state's energy includes this, on which the methods can differ much. By a learned potential, the surface with 2 Ga in place of its Si atom, and 2 Cl adsorbed is metastable by about 0.8 eV. The reacting Si is in a strained three-membered ring, so it's probably more reactive than most of a silica surface. The whole face can rebuild to a lower form. Its own record lists a doubt.", "r²SCAN+rVV10": -0.43, "HSE06-D3(BJ)": -0.4, "rev-vdW-DF2": -0.01, "RPBE": 0.94, "ωB97M-V": -0.24}, {"member": "GeCl₄", "note": "[surface] + GeCl₄ → [converted surface] + SiCl₄. The reacting Si is in a strained three-membered ring, so it's probably more reactive than most of a silica surface. The whole face can rebuild to a lower form. Its own record lists a doubt.", "r²SCAN+rVV10": 1.69, "HSE06-D3(BJ)": 1.67, "rev-vdW-DF2": 1.69, "RPBE": 1.58, "ωB97M-V": 1.7}, {"member": "HfCl₄", "note": "[surface] + HfCl₄ → [converted surface] + SiCl₄. The reacting Si is in a strained three-membered ring, so it's probably more reactive than most of a silica surface. The whole face can rebuild to a lower form. Its own record lists a doubt.", "r²SCAN+rVV10": 0.86, "HSE06-D3(BJ)": 0.74, "rev-vdW-DF2": 0.75, "RPBE": 0.84, "ωB97M-V": 0.82}, {"member": "NbCl₅", "note": "[surface] + NbCl₅ → [converted surface, 1 Cl] + SiCl₄. In the converted surface, 1 of the surface's own O has changed site. That state's energy includes this, on which the methods can differ much. By a learned potential, the surface with 1 Nb in place of its Si atom, and 1 Cl adsorbed is metastable by about 0.7 eV. The reacting Si is in a strained three-membered ring, so it's probably more reactive than most of a silica surface. The whole face can rebuild to a lower form. Its own record lists a doubt.", "r²SCAN+rVV10": -0.02, "HSE06-D3(BJ)": -0.16, "rev-vdW-DF2": 0.01, "RPBE": 0.11, "ωB97M-V": -0.19}, {"member": "SnCl₄", "note": "No reliable value was found."}, {"member": "TaCl₅", "note": "[surface] + TaCl₅ → [converted surface, 1 Cl] + SiCl₄. In the converted surface, 1 of the surface's own O has changed site. That state's energy includes this, on which the methods can differ much. By a learned potential, the surface with 1 Ta in place of its Si atom, and 1 Cl adsorbed is metastable by about 0.4 eV. The reacting Si is in a strained three-membered ring, so it's probably more reactive than most of a silica surface. The whole face can rebuild to a lower form. Its own record lists a doubt.", "r²SCAN+rVV10": -0.25, "HSE06-D3(BJ)": -0.35, "rev-vdW-DF2": -0.18, "RPBE": 0.05, "ωB97M-V": -0.35}, {"member": "WCl₆", "note": "[surface] + WCl₆ → [converted surface, 2 Cl] + SiCl₄. In the converted surface, 1 of the surface's own O has changed site. That state's energy includes this, on which the methods can differ much. By a learned potential, the surface with 1 W in place of its Si atom, and 2 Cl adsorbed is metastable by about 0.7 eV. The reacting Si is in a strained three-membered ring, so it's probably more reactive than most of a silica surface. The whole face can rebuild to a lower form. Its own record lists a doubt.", "r²SCAN+rVV10": -1.22, "HSE06-D3(BJ)": -1.42, "rev-vdW-DF2": -1.02, "RPBE": -0.73, "ωB97M-V": -1.67}, {"member": "ZrCl₄", "note": "[surface] + ZrCl₄ → [converted surface] + SiCl₄. The reacting Si is in a strained three-membered ring, so it's probably more reactive than most of a silica surface. The whole face can rebuild to a lower form. Its own record lists a doubt.", "r²SCAN+rVV10": 0.93, "HSE06-D3(BJ)": 0.75, "rev-vdW-DF2": 0.79, "RPBE": 0.87, "ωB97M-V": 0.8}], "agreement": {"margin": 0.03, "all methods but RPBE": {"on_each_member's_sign": {"agree": 7, "disagree": 0, "too_close_to_tell": 2}, "on_each_pair's_order": {"agree": 33, "disagree": 1, "too_close_to_tell": 2}}, "all methods": {"on_each_member's_sign": {"agree": 6, "disagree": 3}, "on_each_pair's_order": {"agree": 31, "disagree": 4, "too_close_to_tell": 1}}, "HSE06-D3(BJ) against r²SCAN+rVV10": {"on_each_member's_sign": {"agree": 8, "disagree": 0, "too_close_to_tell": 1}, "on_each_pair's_order": {"agree": 35, "disagree": 0, "too_close_to_tell": 1}, "mean_difference": -0.0922, "mean_absolute_difference_as_percent_of_the_mean_size": 8.2, "mean_absolute_difference_in_changes_between_members_as_percent_of_their_mean_size": 4.9}, "rev-vdW-DF2 against r²SCAN+rVV10": {"on_each_member's_sign": {"agree": 7, "disagree": 0, "too_close_to_tell": 2}, "on_each_pair's_order": {"agree": 34, "disagree": 1, "too_close_to_tell": 1}, "mean_difference": 0.116, "mean_absolute_difference_as_percent_of_the_mean_size": 14.2, "mean_absolute_difference_in_changes_between_members_as_percent_of_their_mean_size": 12.6}, "ωB97M-V against r²SCAN+rVV10": {"on_each_member's_sign": {"agree": 8, "disagree": 0, "too_close_to_tell": 1}, "on_each_pair's_order": {"agree": 34, "disagree": 1, "too_close_to_tell": 1}, "mean_difference": -0.0644, "mean_absolute_difference_as_percent_of_the_mean_size": 11.6, "mean_absolute_difference_in_changes_between_members_as_percent_of_their_mean_size": 11.5}, "RPBE against r²SCAN+rVV10": {"on_each_member's_sign": {"agree": 6, "disagree": 2, "too_close_to_tell": 1}, "on_each_pair's_order": {"agree": 31, "disagree": 4, "too_close_to_tell": 1}, "mean_difference": 0.474, "mean_absolute_difference_as_percent_of_the_mean_size": 42.8, "mean_absolute_difference_in_changes_between_members_as_percent_of_their_mean_size": 36.2}}}]}